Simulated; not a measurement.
{"material": "P-3m1 GeSb₄Te₇(0001) on P6/mmm Li₃N(10-10)", "family": "junctions of semiconductors and insulators", "design": {"substrate": "Li3N", "film": "GeSb4Te7", "fit": 1}, "method": "Our DFT code. r²SCAN+rVV10 with PAW at 480 eV and a dipole correction, on two stoichiometric slabs that meet at one interface, in vacuum. A metal's slab is about 12 Å thick, and another's about 18 to 22 Å, or less in the densest crystals. The learned potential PET-MAD, with D3, thins the strained film, relaxes each slab's far face, and searches the placings of a few stored endings. It moves a magnetic metal, and some other magnets, only as a whole, and those thin as a usual metal does. For up to three pairs of endings, DFT then relaxes up to 6 Å on each side of the interface, with the rest of the film rigid, and the same atoms of each slab alone. The values are those of the pair with the highest work of separation less the cost of its two cuts, which is the potential's less what the bare slabs gain in DFT. Band edges are the unstrained bulk crystals' in HSE06, plus spin–orbit shifts from r²SCAN in VASP where an element is as heavy as Cu (in a magnet, only with Se, Br, Te or I). They are lined up by the atoms' potentials in each slab's middle, and followed to the interface along any field there. Where a metal's carriers enter r²SCAN's own bands, they are read just behind the relaxed atoms. The crystals were relaxed once beforehand in VASP's r²SCAN+rVV10, and PET-MAD ranked their faces.", "check_against_measurements": {"summary": "The valence offsets were compared with published measurements on 103 pairs, whatever face was measured, and the conduction offsets on 40, many of them derived from measured gaps. They were 0.91 and 0.93 eV off (root mean square). Half of the valence offsets were within 0.38 eV, but 19 missed by over 1 eV, and the worst by 3.9 eV. Sorted afterwards, those with a face that is said to be made neutral by a partly filled plane, or with a warning of a field, did no better than predicting no change, and those with a gap of over 6 eV were about 1.2 eV off. The work and the dipole are unchecked. About a fifth of the library was added after this comparison: most of its magnets, ordered alloys and semimetals, every crystal of over 24 atoms, and those with Pr, Nd or a noble gas.", "properties": {"valence offset": {"bar": "missed, with a mean error in a change of 0.92 eV, against a bar of 0.35 and 1.76 for predicting no change", "least_change_taken_as_resolved": "0.95 eV"}, "conduction offset": {"bar": "missed, with a mean error in a change of 0.70 eV, against a bar of 0.35 and 1.42 for predicting no change", "least_change_taken_as_resolved": "0.95 eV"}}}, "no_result": "The band edges of bulk GeSb₄Te₇ couldn't be calculated, so no DFT was run on the interface. The electrons did not reach self-consistency.", "run_times": ["r²SCAN+rVV10 potentials and edges of a bulk crystal in our DFT code, 2 runs (4 to 12 atoms): 4 to 17 s each on 16 vCPUs (AMD EPYC).", "HSE06 band edges of a bulk crystal in our DFT code, 2 runs (4 to 12 atoms): 6 to 36 s each on 16 vCPUs (AMD EPYC).", "a step, with no result: 393 s on 16 vCPUs (AMD EPYC).", "structure search with the learned potential PET-MAD and D3 (252 atoms): 375 s on 16 vCPUs (Intel Xeon)."]}